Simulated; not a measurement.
{"series": "The head-to-tail 90° wall on (011), a twin that exchanges b and c, by the operation (a,c,b), moving so that each oxygen stays within its own tetrahedron of cations, in HfO₂, on its own relaxed lattice, with a defect at (0, 0, 0) and (0.25, −0.25, −0.25) of the non-polar parent's cell, in a supercell of 264 sites", "what_changes": "the defect", "about": "These values are gathered from the members' own records, and the series may have further members that aren't given here. A pair of members is compared in the methods that have both. The methods disagree on it if two put it in opposite orders, each by more than any stated margin, and it's otherwise too close to tell if one is within that margin. Signs are counted likewise. A percentage is null where the mean size is within the margin. Agreement between methods doesn't show that they're right.", "quantities": [{"quantity": "the defect's binding energy to the wall, in eV", "methods_and_checks": ["Plane-wave PAW DFT at 0 K in the DFT code. The structures are r²SCAN+rVV10's, and the other methods are single points on those, scaled to their own lattices. No measured binding energy was found. In cells of 1.5 to 2.25 times the area, those of 54 cases in wurtzites changed on average by 7% of their mean size (one more took another form), three in PbTiO₃ by 27% and nine in HfO₂ by 23%."], "members": [{"member": "Al in place of Hf paired with a vacancy of O, with a charge of +1", "note": "The potential steps by 0.10 V at the wall, and the periodic cell distorts that, which can move this charged defect's energies by about 0.05 eV. At 3 of its places the flat wall was no minimum, and all or part of it moved with no barrier.", "r²SCAN+rVV10": 0.877, "r²SCAN": 0.857, "PBEsol": 0.783, "LDA": 0.81, "HSE06": 0.862}, {"member": "La in place of Hf paired with a vacancy of O, with a charge of +1", "note": "The potential steps by 0.10 V at the wall, and the periodic cell distorts that, which can move this charged defect's energies by about 0.05 eV. At 3 of its places the flat wall was no minimum, and all or part of it moved with no barrier.", "r²SCAN+rVV10": 0.683, "r²SCAN": 0.639, "PBEsol": 0.638, "LDA": 0.696, "HSE06": 0.635}, {"member": "Y in place of Hf paired with a vacancy of O, with a charge of +1", "note": "The potential steps by 0.10 V at the wall, and the periodic cell distorts that, which can move this charged defect's energies by about 0.05 eV. At 3 of its places the flat wall was no minimum, and all or part of it moved with no barrier.", "r²SCAN+rVV10": 0.72, "r²SCAN": 0.666, "PBEsol": 0.664, "LDA": 0.726, "HSE06": 0.657}], "agreement": {"margin": 0.02, "all methods": {"on_each_member's_sign": {"agree": 3, "disagree": 0}, "on_each_pair's_order": {"agree": 3, "disagree": 0}}, "r²SCAN against r²SCAN+rVV10": {"on_each_member's_sign": {"agree": 3, "disagree": 0}, "on_each_pair's_order": {"agree": 3, "disagree": 0}, "mean_difference": -0.0393, "mean_absolute_difference_as_percent_of_the_mean_size": 5.2, "mean_absolute_difference_in_changes_between_members_as_percent_of_their_mean_size": 17.5}, "PBEsol against r²SCAN+rVV10": {"on_each_member's_sign": {"agree": 3, "disagree": 0}, "on_each_pair's_order": {"agree": 3, "disagree": 0}, "mean_difference": -0.065, "mean_absolute_difference_as_percent_of_the_mean_size": 8.6, "mean_absolute_difference_in_changes_between_members_as_percent_of_their_mean_size": 25.3}, "LDA against r²SCAN+rVV10": {"on_each_member's_sign": {"agree": 3, "disagree": 0}, "on_each_pair's_order": {"agree": 3, "disagree": 0}, "mean_difference": -0.016, "mean_absolute_difference_as_percent_of_the_mean_size": 3.8, "mean_absolute_difference_in_changes_between_members_as_percent_of_their_mean_size": 41.2}, "HSE06 against r²SCAN+rVV10": {"on_each_member's_sign": {"agree": 3, "disagree": 0}, "on_each_pair's_order": {"agree": 3, "disagree": 0}, "mean_difference": -0.042, "mean_absolute_difference_as_percent_of_the_mean_size": 5.5, "mean_absolute_difference_in_changes_between_members_as_percent_of_their_mean_size": 24.7}}}, {"quantity": "the highest climb to pass the defect, in the harder direction, less the clean wall's barrier, in eV", "methods_and_checks": ["Plane-wave PAW DFT at 0 K in the DFT code. The structures are r²SCAN+rVV10's, and the other methods are single points on those, scaled to their own lattices. These barriers are for a periodic cell, and none has been checked against a measurement. In AlN eight defects' effects on one changed by 100% of their mean size, on average, in a cell of twice the area."], "members": [{"member": "Al in place of Hf paired with a vacancy of O, with a charge of +1", "note": "The potential steps by 0.10 V at the wall, and the periodic cell distorts that, which can move this charged defect's energies by about 0.05 eV. At 3 of its places the flat wall was no minimum, and all or part of it moved with no barrier. The wall rested on only one side of the defect, so no band passes it, and the highest climb is only an estimate from the clean barrier. Switching carries one part of the defect along, and a wall that leaves it behind wasn't calculated.", "r²SCAN+rVV10": 0.877, "r²SCAN": 0.857, "PBEsol": 0.783, "LDA": 0.81, "HSE06": 0.863}, {"member": "La in place of Hf paired with a vacancy of O, with a charge of +1", "note": "The potential steps by 0.10 V at the wall, and the periodic cell distorts that, which can move this charged defect's energies by about 0.05 eV. At 3 of its places the flat wall was no minimum, and all or part of it moved with no barrier. The wall rested on only one side of the defect, so no band passes it, and the highest climb is only an estimate from the clean barrier. Switching carries one part of the defect along, and a wall that leaves it behind wasn't calculated.", "r²SCAN+rVV10": 0.684, "r²SCAN": 0.64, "PBEsol": 0.638, "LDA": 0.698, "HSE06": 0.636}, {"member": "Y in place of Hf paired with a vacancy of O, with a charge of +1", "note": "The potential steps by 0.10 V at the wall, and the periodic cell distorts that, which can move this charged defect's energies by about 0.05 eV. At 3 of its places the flat wall was no minimum, and all or part of it moved with no barrier. The wall rested on only one side of the defect, so no band passes it, and the highest climb is only an estimate from the clean barrier. Switching carries one part of the defect along, and a wall that leaves it behind wasn't calculated.", "r²SCAN+rVV10": 0.72, "r²SCAN": 0.667, "PBEsol": 0.664, "LDA": 0.726, "HSE06": 0.659}], "agreement": {"margin": 0.02, "all methods": {"on_each_member's_sign": {"agree": 3, "disagree": 0}, "on_each_pair's_order": {"agree": 3, "disagree": 0}}, "r²SCAN against r²SCAN+rVV10": {"on_each_member's_sign": {"agree": 3, "disagree": 0}, "on_each_pair's_order": {"agree": 3, "disagree": 0}, "mean_difference": -0.039, "mean_absolute_difference_as_percent_of_the_mean_size": 5.1, "mean_absolute_difference_in_changes_between_members_as_percent_of_their_mean_size": 17.1}, "PBEsol against r²SCAN+rVV10": {"on_each_member's_sign": {"agree": 3, "disagree": 0}, "on_each_pair's_order": {"agree": 3, "disagree": 0}, "mean_difference": -0.0653, "mean_absolute_difference_as_percent_of_the_mean_size": 8.6, "mean_absolute_difference_in_changes_between_members_as_percent_of_their_mean_size": 24.9}, "LDA against r²SCAN+rVV10": {"on_each_member's_sign": {"agree": 3, "disagree": 0}, "on_each_pair's_order": {"agree": 3, "disagree": 0}, "mean_difference": -0.0157, "mean_absolute_difference_as_percent_of_the_mean_size": 3.8, "mean_absolute_difference_in_changes_between_members_as_percent_of_their_mean_size": 42.0}, "HSE06 against r²SCAN+rVV10": {"on_each_member's_sign": {"agree": 3, "disagree": 0}, "on_each_pair's_order": {"agree": 3, "disagree": 0}, "mean_difference": -0.041, "mean_absolute_difference_as_percent_of_the_mean_size": 5.4, "mean_absolute_difference_in_changes_between_members_as_percent_of_their_mean_size": 24.4}}}]}